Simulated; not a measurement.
{"material": "Fm-3m PbS(100) on I4/mmm Ca₄As₂O(001)", "family": "junctions of semiconductors and insulators", "design": {"substrate": "Ca4As2O", "film": "PbS", "fit": 1}, "method": "One abrupt interface between two stoichiometric slabs in vacuum, at 0 K, with the film strained to the substrate. Indices are on the axes of each space group's standard setting. Each crystal was relaxed beforehand in r²SCAN+rVV10 in VASP. The learned potential PET-MAD ranked its faces and endings, and with D3 chose the arrangement, and but for magnetic metals and some other magnets set the film's thinning and inner displacements and each slab's far face, which DFT holds as they are. r²SCAN+rVV10 in our DFT code (PAW, 480 eV, dipole correction) relaxed up to 6 Å on each side of the interface, and the same atoms of each slab alone, for up to three pairs of endings. The values are those of the pair with the highest work of separation less the cost of its two cuts, which is the potential's less what the bare slabs gain in DFT. Band edges are those of the unstrained bulk crystals in HSE06, plus any spin–orbit shift, lined up by the atoms' potentials in each slab's middle, and followed to the interface along any field there. The spin–orbit shifts of PbS are HSE06's own, on that build. They're how far the whole zone's edges move, against the mean potential, when the coupling is turned on. The spin–orbit shifts of Ca₄As₂O are from r²SCAN in VASP.", "check_against_measurements": {"summary": "The valence offsets were compared with published measurements on 103 pairs, whatever face was measured, and the conduction offsets on 40, many of them derived from measured gaps. They were 0.91 and 0.93 eV off (root mean square). Half of the valence offsets were within 0.38 eV, but 19 missed by over 1 eV, and the worst by 3.9 eV. Sorted afterwards, those with a face that is said to be made neutral by a partly filled plane, or with a warning of a field, did no better than predicting no change, and those with a gap of over 6 eV were about 1.2 eV off. The work and the dipole are unchecked. About a fifth of the library was added after this comparison: most of its magnets, ordered alloys and semimetals, every crystal of over 24 atoms, and those with Pr, Nd or a noble gas.", "properties": {"valence offset": {"bar": "missed, with a mean error in a change of 0.92 eV, against a bar of 0.35 and 1.76 for predicting no change", "least_change_taken_as_resolved": "0.95 eV"}, "conduction offset": {"bar": "missed, with a mean error in a change of 0.70 eV, against a bar of 0.35 and 1.42 for predicting no change", "least_change_taken_as_resolved": "0.95 eV"}}}, "known_limit": "Our DFT code often warns that a k-mesh, which is shifted off Γ, lacks the crystal's symmetry. For 107 bulk crystals with that warning, the HSE06 gaps were within 0.1 eV of VASP's. Its effect on the slabs is untested.", "warnings": ["Nothing tests how far the two crystals would react in time, or whether this interface could be grown. Other faces, endings or oxygen contents can give very different values."], "caution": "Some of these results are doubtful; see the notes after them.", "substrate": {"formula": "Ca4As2O", "space_group": "I4/mmm", "lattice_lengths_A": [4.53, 4.53, 15.358], "face": "(001)", "cells_in_the_ending": 1, "outer_planes_before_relaxing": "Ca, As at 0.5 Å, Ca₂O at 2.6 Å", "on_the_relaxed_bare_face": "each element's outermost atom lies at a depth of 0.0 Å for Ca, 0.4 Å for As and 2.5 Å for O", "hse06_gap_eV": 1.86, "r2scan_rvv10_gap_without_spin_orbit_coupling_eV": 1.55, "spin_orbit_coupling_included": true, "bare_ionisation_energy_eV": 3.9, "bare_electron_affinity_eV": 2.04}, "film": {"formula": "PbS", "space_group": "Fm-3m", "lattice_lengths_A": [5.944, 5.944, 5.944], "face": "(100)", "cells_in_the_ending": 1, "outer_planes_before_relaxing": "PbS, PbS at 3.0 Å", "on_the_relaxed_bare_face": "each element's outermost atom lies at a depth of 0.0 Å for Pb and 0.1 Å for S", "note": "The lattice lengths are the unstrained crystal's, and the bare levels the strained film's.", "hse06_gap_eV": 0.3, "r2scan_rvv10_gap_without_spin_orbit_coupling_eV": 0.59, "spin_orbit_coupling_included": true, "bare_ionisation_energy_eV": 4.18, "bare_electron_affinity_eV": 3.88}, "fit": "5 cells of PbS(100) on 4 of Ca₄As₂O(001), with [031] along [010], in 82.1 Å² and 164 atoms; the film is strained by −3.6% and −3.6% in the plane and +1.1% along its normal", "values": {"valence_offset_eV": 0.39, "conduction_offset_eV": -1.17, "work_of_separation_J_per_m2": 0.67, "shortest_distance_across_A": 2.78, "interface_dipole_eV": 0.66, "alignment": "straddling (type I), with the lower conduction edge in PbS and the higher valence edge in PbS"}, "standard_errors": {}, "definitions": {"valence_offset_eV": "The film's valence edge less the substrate's.", "conduction_offset_eV": "The film's conduction edge less the substrate's.", "work_of_separation_J_per_m2": "The energy to part the interface into two relaxed slabs, with the film still strained.", "shortest_distance_across_A": "The shortest distance between an atom of the substrate and one of the film.", "interface_dipole_eV": "How far joining raises the film's levels against the substrate's, from where a common vacuum level puts them."}, "search": ["the learned potential PET-MAD, with D3's dispersion, relaxed 32 placings, and has a work of separation of 0.71 J/m² for this one", "Ca₄As₂O ends, before relaxing and in one cell of its face, in Ca, As at 0.5 Å, Ca₂O at 2.6 Å", "PbS ends, before relaxing and in one cell of its face, in PbS, PbS at 3.0 Å"], "other_endings": [], "bonding": "shortest distance across 2.78 Å (S–Ca, the film's atom first); contacts within 1.17 times their covalent radii and 0.7 Å of both atoms' shortest: S–Ca 6.1 per nm² at 2.78–3.26 Å, Pb–Ca 6.1 per nm² at 3.18–3.35 Å", "structure": {"cell_A": [[9.061, 0.0, 0.0], [0.0, 9.061, 0.0], [0.0, 0.0, 57.6]], "symbols": "Ca As Ca Ca O As Ca Ca As Ca Ca O As Ca Ca As Ca Ca O As Ca Ca As Ca Ca O As Ca Ca As Ca Ca O As Ca Ca As Ca Ca O As Ca Ca As Ca Ca O As Ca Ca As Ca Ca O As Ca Ca As Ca Ca O As Ca Ca As Ca Ca O As Ca Ca As Ca Ca O As Ca Ca As Ca Ca O As Ca Pb S Pb S Pb S Pb S Pb S Pb S Pb S Pb S Pb S Pb S Pb S Pb S Pb S Pb S Pb S Pb S Pb S Pb S Pb S Pb S Pb S Pb S Pb S Pb S Pb S Pb S Pb S Pb S Pb S Pb S Pb S Pb S Pb S Pb S Pb S Pb S Pb S Pb S Pb S Pb S", "substrate_atoms": 84, "positions_from_the_learned_potential_A": [[0.0, 0.0, 6.69], [2.26, 2.26, 7.09], [2.26, 0.0, 9.2], [9.06, 2.27, 9.21], [9.06, 9.06, 9.16], [2.27, 2.27, 11.3], [0.0, 0.0, 11.83], [2.27, 2.27, 14.25], [0.0, 0.0, 14.78], [0.0, 2.27, 16.88], [2.27, 0.0, 16.88], [2.27, 2.27, 16.88], [4.53, 4.53, 18.98], [2.27, 2.27, 19.51], [0.0, 0.0, 21.93], [2.27, 2.27, 22.46], [2.29, 0.0, 24.57], [0.0, 2.29, 24.54], [9.06, 0.0, 24.68], [2.36, 2.22, 26.63], [4.53, 4.51, 27.0], [0.0, 4.53, 6.69], [2.26, 6.79, 7.09], [2.26, 4.53, 9.2], [9.06, 6.8, 9.21], [9.06, 4.53, 9.16], [2.27, 6.8, 11.3], [0.0, 4.53, 11.83], [2.27, 6.8, 14.25], [0.0, 4.53, 14.78], [0.0, 6.8, 16.88], [2.27, 4.53, 16.88], [2.27, 6.8, 16.88], [4.53, 9.06, 18.98], [2.27, 6.8, 19.51], [0.0, 4.53, 21.93], [2.27, 6.8, 22.46], [2.25, 4.51, 24.53], [0.01, 6.78, 24.55], [9.06, 4.53, 24.52], [2.22, 6.7, 26.64], [4.6, 9.05, 27.29], [4.53, 0.0, 6.69], [6.79, 2.26, 7.09], [6.79, 0.0, 9.2], [4.53, 2.27, 9.21], [4.53, 9.06, 9.16], [6.8, 2.27, 11.3], [4.53, 0.0, 11.83], [6.8, 2.27, 14.25], [4.53, 0.0, 14.78], [4.53, 2.27, 16.88], [6.8, 0.0, 16.88], [6.8, 2.27, 16.88], [9.06, 4.53, 18.98], [6.8, 2.27, 19.51], [4.53, 0.0, 21.93], [6.8, 2.27, 22.46], [6.78, 9.05, 24.52], [4.55, 2.25, 24.52], [4.54, 9.06, 24.5], [6.84, 2.35, 26.62], [9.02, 4.56, 27.27], [4.53, 4.53, 6.69], [6.79, 6.79, 7.09], [6.79, 4.53, 9.2], [4.53, 6.8, 9.21], [4.53, 4.53, 9.16], [6.8, 6.8, 11.3], [4.53, 4.53, 11.83], [6.8, 6.8, 14.25], [4.53, 4.53, 14.78], [4.53, 6.8, 16.88], [6.8, 4.53, 16.88], [6.8, 6.8, 16.88], [9.06, 9.06, 18.98], [6.8, 6.8, 19.51], [4.53, 4.53, 21.93], [6.8, 6.8, 22.46], [6.8, 4.56, 24.51], [4.5, 6.8, 24.53], [4.53, 4.53, 24.54], [6.71, 6.84, 26.63], [9.02, 0.04, 27.04], [4.52, 4.38, 50.91], [5.43, 7.11, 50.78], [5.46, 7.1, 47.99], [4.56, 4.39, 48.08], [4.54, 4.39, 44.89], [5.45, 7.11, 44.89], [5.45, 7.11, 41.88], [4.54, 4.39, 41.88], [4.54, 4.39, 38.88], [5.45, 7.11, 38.88], [5.45, 7.11, 35.87], [4.54, 4.39, 35.87], [4.53, 4.38, 32.88], [5.48, 7.08, 32.85], [5.86, 6.9, 29.58], [4.53, 4.41, 29.76], [6.34, 0.76, 50.91], [7.24, 3.48, 50.78], [7.27, 3.48, 47.99], [6.37, 0.76, 48.08], [6.35, 0.76, 44.89], [7.26, 3.48, 44.89], [7.26, 3.48, 41.88], [6.35, 0.76, 41.88], [6.35, 0.76, 38.88], [7.26, 3.48, 38.88], [7.26, 3.48, 35.87], [6.35, 0.76, 35.87], [6.24, 0.75, 32.81], [7.23, 3.44, 32.86], [7.02, 3.1, 29.57], [6.24, 0.58, 29.89], [0.9, 2.57, 50.91], [1.81, 5.29, 50.78], [1.84, 5.29, 47.99], [0.93, 2.57, 48.08], [0.92, 2.58, 44.89], [1.82, 5.29, 44.89], [1.82, 5.29, 41.88], [0.92, 2.58, 41.88], [0.92, 2.58, 38.88], [1.82, 5.29, 38.88], [1.82, 5.29, 35.87], [0.92, 2.58, 35.87], [0.9, 2.69, 32.84], [1.85, 5.33, 32.85], [2.07, 5.76, 29.53], [0.72, 2.69, 29.97], [2.71, 8.01, 50.91], [3.62, 1.67, 50.78], [3.65, 1.67, 47.99], [2.75, 8.01, 48.08], [2.73, 8.01, 44.89], [3.63, 1.67, 44.89], [3.63, 1.67, 41.88], [2.73, 8.01, 41.88], [2.73, 8.01, 38.88], [3.63, 1.67, 38.88], [3.63, 1.67, 35.87], [2.73, 8.01, 35.87], [2.84, 8.02, 32.85], [3.6, 1.7, 32.87], [3.2, 1.96, 29.53], [2.88, 8.23, 29.99], [8.15, 6.19, 50.91], [9.05, 8.92, 50.78], [0.03, 8.92, 47.99], [8.18, 6.2, 48.08], [8.17, 6.2, 44.89], [0.01, 8.92, 44.89], [0.01, 8.92, 41.88], [8.17, 6.2, 41.88], [8.17, 6.2, 38.88], [0.01, 8.92, 38.88], [0.01, 8.92, 35.87], [8.17, 6.2, 35.87], [8.18, 6.07, 32.82], [0.01, 8.91, 32.79], [0.05, 8.91, 30.22], [8.35, 6.05, 29.91]], "relaxed_positions_A": [[0.0, 0.0, 6.69], [2.26, 2.26, 7.09], [2.26, 0.0, 9.2], [9.06, 2.27, 9.21], [9.06, 9.06, 9.16], [2.27, 2.27, 11.3], [0.0, 0.0, 11.83], [2.27, 2.27, 14.25], [0.0, 0.0, 14.78], [0.0, 2.27, 16.88], [2.27, 0.0, 16.88], [2.27, 2.27, 16.88], [4.53, 4.53, 18.98], [2.27, 2.27, 19.51], [0.0, 0.0, 21.93], [2.27, 2.27, 22.46], [2.29, 0.0, 24.57], [-0.0, 2.29, 24.55], [9.06, 0.0, 24.67], [2.36, 2.22, 26.65], [4.53, 4.51, 27.03], [0.0, 4.53, 6.69], [2.26, 6.79, 7.09], [2.26, 4.53, 9.2], [9.06, 6.8, 9.21], [9.06, 4.53, 9.16], [2.27, 6.8, 11.3], [0.0, 4.53, 11.83], [2.27, 6.8, 14.25], [0.0, 4.53, 14.78], [0.0, 6.8, 16.88], [2.27, 4.53, 16.88], [2.27, 6.8, 16.88], [4.53, 9.06, 18.98], [2.27, 6.8, 19.51], [0.0, 4.53, 21.93], [2.27, 6.8, 22.46], [2.25, 4.51, 24.54], [0.01, 6.78, 24.57], [9.06, 4.53, 24.44], [2.23, 6.7, 26.66], [4.58, 9.02, 27.41], [4.53, 0.0, 6.69], [6.79, 2.26, 7.09], [6.79, 0.0, 9.2], [4.53, 2.27, 9.21], [4.53, 9.06, 9.16], [6.8, 2.27, 11.3], [4.53, 0.0, 11.83], [6.8, 2.27, 14.25], [4.53, 0.0, 14.78], [4.53, 2.27, 16.88], [6.8, 0.0, 16.88], [6.8, 2.27, 16.88], [9.06, 4.53, 18.98], [6.8, 2.27, 19.51], [4.53, 0.0, 21.93], [6.8, 2.27, 22.46], [6.77, 9.05, 24.54], [4.55, 2.25, 24.53], [4.53, 9.06, 24.42], [6.84, 2.35, 26.64], [9.03, 4.56, 27.38], [4.53, 4.53, 6.69], [6.79, 6.79, 7.09], [6.79, 4.53, 9.2], [4.53, 6.8, 9.21], [4.53, 4.53, 9.16], [6.8, 6.8, 11.3], [4.53, 4.53, 11.83], [6.8, 6.8, 14.25], [4.53, 4.53, 14.78], [4.53, 6.8, 16.88], [6.8, 4.53, 16.88], [6.8, 6.8, 16.88], [9.06, 9.06, 18.98], [6.8, 6.8, 19.51], [4.53, 4.53, 21.93], [6.8, 6.8, 22.46], [6.8, 4.56, 24.53], [4.5, 6.8, 24.54], [4.53, 4.53, 24.52], [6.71, 6.83, 26.65], [9.03, 0.05, 27.05], [4.53, 4.39, 50.92], [5.43, 7.11, 50.79], [5.46, 7.11, 47.99], [4.56, 4.39, 48.09], [4.54, 4.4, 44.9], [5.45, 7.12, 44.9], [5.45, 7.12, 41.89], [4.54, 4.4, 41.89], [4.54, 4.4, 38.89], [5.45, 7.12, 38.89], [5.45, 7.12, 35.88], [4.54, 4.4, 35.88], [4.54, 4.4, 32.93], [5.49, 7.08, 32.84], [5.82, 6.92, 29.69], [4.53, 4.42, 29.81], [6.34, 0.77, 50.92], [7.24, 3.49, 50.79], [7.28, 3.49, 47.99], [6.37, 0.77, 48.09], [6.35, 0.77, 44.9], [7.26, 3.49, 44.9], [7.26, 3.49, 41.89], [6.35, 0.77, 41.89], [6.35, 0.77, 38.89], [7.26, 3.49, 38.89], [7.26, 3.49, 35.88], [6.35, 0.77, 35.88], [6.25, 0.76, 32.85], [7.22, 3.45, 32.86], [7.03, 3.14, 29.67], [6.24, 0.61, 29.92], [0.9, 2.58, 50.92], [1.81, 5.3, 50.79], [1.84, 5.3, 47.99], [0.94, 2.58, 48.09], [0.92, 2.59, 44.9], [1.82, 5.3, 44.9], [1.82, 5.3, 41.89], [0.92, 2.59, 41.89], [0.92, 2.59, 38.89], [1.82, 5.3, 38.89], [1.82, 5.3, 35.88], [0.92, 2.59, 35.88], [0.9, 2.69, 32.86], [1.86, 5.35, 32.83], [2.06, 5.73, 29.66], [0.72, 2.71, 29.96], [2.71, 8.02, 50.92], [3.62, 1.68, 50.79], [3.65, 1.68, 47.99], [2.75, 8.02, 48.09], [2.73, 8.02, 44.9], [3.64, 1.68, 44.9], [3.64, 1.68, 41.89], [2.73, 8.02, 41.89], [2.73, 8.02, 38.89], [3.64, 1.68, 38.89], [3.64, 1.68, 35.88], [2.73, 8.02, 35.88], [2.83, 8.04, 32.88], [3.59, 1.72, 32.85], [3.23, 1.96, 29.63], [2.88, 8.23, 29.99], [8.15, 6.2, 50.92], [9.06, 8.93, 50.79], [0.03, 8.92, 47.99], [8.18, 6.21, 48.09], [8.17, 6.21, 44.9], [0.01, 8.93, 44.9], [0.01, 8.93, 41.89], [8.17, 6.21, 41.89], [8.17, 6.21, 38.89], [0.01, 8.93, 38.89], [0.01, 8.93, 35.88], [8.17, 6.21, 35.88], [8.18, 6.1, 32.88], [0.01, 8.93, 32.83], [0.04, 8.91, 30.23], [8.34, 6.07, 29.95]], "largest_force_eV_per_A": 0.037}, "notes_on_the_results": {"warnings": ["Spin–orbit coupling may close or invert PbS's gap, so its edges may be out by a few tenths of an eV.", "The comparison with measurements had no search of the whole zone, and took every spin–orbit shift from r²SCAN, so it doesn't test how the edges of PbS are found here."]}, "run_times": ["structure search with the learned potential PET-MAD and D3 (164 atoms): 199 s on 16 vCPUs (AMD EPYC).", "r²SCAN+rVV10 potentials and edges of a bulk crystal in our DFT code, 2 runs (2 to 7 atoms): 5 s each on 16 vCPUs (AMD EPYC).", "HSE06 band edges of a bulk crystal in our DFT code, 2 runs (2 to 7 atoms): 8 to 9 s each on 16 vCPUs (AMD EPYC).", "r²SCAN+rVV10 relaxation of a slab in our DFT code, 3 runs (80 to 164 atoms): 33 to 515 s each on 16 vCPUs (AMD EPYC).", "r²SCAN+rVV10 single point of a slab in our DFT code (164 atoms): 307 s on 60 vCPUs (AMD EPYC).", "r²SCAN+rVV10 single point of a slab in our DFT code, 2 runs (80 to 84 atoms): 131 to 138 s each on 16 vCPUs (AMD EPYC).", "HSE06 band edges of Ca₄As₂O, at listed points and over the zone, in our DFT code (7 atoms): 11 s on 16 vCPUs (AMD EPYC).", "HSE06 band edges of PbS, at listed points and over the zone, in our DFT code (2 atoms): 9 s on 16 vCPUs (AMD EPYC).", "HSE06 band edges of PbS over the zone, without and with spin–orbit coupling, each started from r²SCAN, in our DFT code (2 atoms): 54 s on 16 vCPUs (Intel Xeon)."]}